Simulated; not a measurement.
{"formula": "Sc2Cl3", "space_group": "C2/m", "property": "Bader charges", "method": {"name": "r²SCAN+rVV10, with Bader's analysis of the density", "program": "our DFT code", "known_error": "In our tests on over 100 crystals, our DFT code's and VASP's mean charges of an element differed by 0.01 e in the median, and by about 0.3 e at most, in perchlorates, where our DFT code's match a calculation with all the electrons."}, "notes": ["Sites are numbered by element in the order of the structure's list, and are given only where an element's atoms differ by 0.05 e or more.", "A Bader charge is not an oxidation state: in a salt it's usually smaller, and in an alloy it also counts how the atoms share the space.", "Our own script averages the atoms' charges, and gives any maximum of the density on a bond between two like atoms of a non-metal or metalloid to those atoms."], "caution": "The crystal's structure or ground state is in some doubt; see the notes after the results.", "values": {"mean_charges_e": {"Sc": 1.14, "Cl": -0.76}, "charges_of_unlike_sites_e": {"Sc1": 0.74, "Sc2": 1.54}, "mean_basin_volumes_Å3": {"Sc": 15.3, "Cl": 29.3}}, "structure": {"cell": {"a": 15.351, "b": 3.521, "c": 9.253, "beta": 108.4}, "sites": [["Sc", "4i", 0.087, 0, 0.4607], ["Sc", "4i", 0.4163, 0, 0.2406], ["Cl", "4i", 0.141, 0, 0.9581], ["Cl", "4i", 0.2964, 0, 0.3735], ["Cl", "4i", 0.4194, 0, 0.7493]], "relaxed_in": "r²SCAN+rVV10", "starting_structure": "a guess, made by putting other elements into another crystal's structure, and relaxing or resizing it with learned potentials"}, "ground_state": {"method": "r²SCAN+rVV10", "program": "our DFT code", "energy_above_hull_meV_per_atom": 0, "magnetic_order": "none"}, "notes_on_the_results": {"notes": ["The remaining notes are on the crystal's structure and ground state.", "The crystal's relaxation moved far from the starting structure.", "At its size, the gap in r²SCAN+rVV10 is typically 20 to 40% too narrow, by our tests, and can be under half the real one."]}, "run_times": {"this_property": ["Our DFT code, r²SCAN+rVV10 single point with Bader charges (10 atoms, 180 k-points): 12 s on 16 vCPUs (Intel Xeon)."]}}